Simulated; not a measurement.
{"series": "Adsorption of compounds of Ti on Ge(100)-(2×1), with one OH and one H on each dimer, and every OH on the same side of the row", "what_changes": "the ligands", "about": "These values are gathered from the members' own records, and the series may have further members that aren't given here. A pair of members is compared in the methods that have both. The methods disagree on it if two put it in opposite orders, each by more than any stated margin, and it's otherwise too close to tell if one is within that margin. Signs are counted likewise. A percentage is null where the mean size is within the margin. Agreement between methods doesn't show that they're right.", "quantities": [{"quantity": "adsorption energy, in eV", "methods_and_checks": ["Plane-wave PAW DFT, with one adsorbate in a periodic slab's cell. A learned potential proposed the poses, r²SCAN+rVV10 relaxed the best, and the other functionals took its lowest structure, which they relaxed again on metals and left as it was elsewhere, so another form may be lower in them. Each value is for the lowest structure found in which the adsorbate stays whole, counted from the clean slab and the free adsorbate, and is negative for binding. A member that reacted in every start, or in effect in its lowest structure, is missing. Reactions weren't searched for and no barrier was calculated, so a member with no remark on a lower product may be only metastable too. Members can also differ in their cell, as each one's coverage shows, and unlike surfaces in their slab's thickness and in how fully they're ended."], "members": [{"member": "TiCl4", "note": "0.8 per nm²; Ti bonded to the surface's O at 2.08 Å, hydrogen-bonded; its class is unchecked against measurements", "r²SCAN+rVV10": -1.2, "rev-vdW-DF2": -1.04, "RPBE-D3": -0.97, "HSE06-D3": -1.28, "ωB97M-V": -1.27}, {"member": "Ti(NMe2)4", "note": "0.8 per nm²; Ti bonded to the surface's O at 2.07 Å; the search also met a lower product of a reaction, at -1.49 eV in r²SCAN+rVV10; its class is unchecked against measurements", "r²SCAN+rVV10": -1.03, "rev-vdW-DF2": -0.86, "RPBE-D3": -0.65, "HSE06-D3": -0.94, "ωB97M-V": -0.98}, {"member": "Ti(OiPr)4", "note": "0.4 per nm²; Ti bonded to the surface's O at 2.32 Å, hydrogen-bonded; the search also met a lower product of a reaction, at -1.29 eV in r²SCAN+rVV10; its class is unchecked against measurements", "r²SCAN+rVV10": -1.18, "rev-vdW-DF2": -0.98, "RPBE-D3": -0.97, "HSE06-D3": -1.17, "ωB97M-V": -1.22}], "agreement": {"margin": 0.05, "all methods": {"on_each_member's_sign": {"agree": 3, "disagree": 0}, "on_each_pair's_order": {"agree": 2, "disagree": 0, "too_close_to_tell": 1}}, "rev-vdW-DF2 against r²SCAN+rVV10": {"on_each_member's_sign": {"agree": 3, "disagree": 0}, "on_each_pair's_order": {"agree": 2, "disagree": 0, "too_close_to_tell": 1}, "mean_difference": 0.177, "mean_absolute_difference_as_percent_of_the_mean_size": 15.5, "mean_absolute_difference_in_changes_between_members_as_percent_of_their_mean_size": 23.5}, "RPBE-D3 against r²SCAN+rVV10": {"on_each_member's_sign": {"agree": 3, "disagree": 0}, "on_each_pair's_order": {"agree": 2, "disagree": 0, "too_close_to_tell": 1}, "mean_difference": 0.273, "mean_absolute_difference_as_percent_of_the_mean_size": 24.0, "mean_absolute_difference_in_changes_between_members_as_percent_of_their_mean_size": 100.0}, "HSE06-D3 against r²SCAN+rVV10": {"on_each_member's_sign": {"agree": 3, "disagree": 0}, "on_each_pair's_order": {"agree": 2, "disagree": 0, "too_close_to_tell": 1}, "mean_difference": 0.00667, "mean_absolute_difference_as_percent_of_the_mean_size": 5.3, "mean_absolute_difference_in_changes_between_members_as_percent_of_their_mean_size": 100.0}, "ωB97M-V against r²SCAN+rVV10": {"on_each_member's_sign": {"agree": 3, "disagree": 0}, "on_each_pair's_order": {"agree": 2, "disagree": 0, "too_close_to_tell": 1}, "mean_difference": -0.02, "mean_absolute_difference_as_percent_of_the_mean_size": 4.7, "mean_absolute_difference_in_changes_between_members_as_percent_of_their_mean_size": 70.6}}}]}